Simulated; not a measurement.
{"material": "I-42d CdGeAs₂(100) on Pm-3m Mg₃NF₃(100)", "family": "junctions of semiconductors and insulators", "design": {"substrate": "Mg3NF3", "film": "CdGeAs2", "fit": 1}, "method": "One abrupt interface between two stoichiometric slabs in vacuum, at 0 K, with the film strained to the substrate. Indices are on the axes of each space group's standard setting. Each crystal was relaxed beforehand in r²SCAN+rVV10 in VASP. The learned potential PET-MAD ranked its faces and endings, and with D3 chose the arrangement, and but for magnetic metals and some other magnets set the film's thinning and inner displacements and each slab's far face, which DFT holds as they are. r²SCAN+rVV10 in our DFT code (PAW, 480 eV, dipole correction) relaxed up to 6 Å on each side of the interface, and the same atoms of each slab alone, for up to three pairs of endings. The values are those of the pair with the highest work of separation less the cost of its two cuts, which is the potential's less what the bare slabs gain in DFT. Band edges are those of the unstrained bulk crystals in HSE06, plus any spin–orbit shift from r²SCAN in VASP, lined up by the atoms' potentials in each slab's middle, and followed to the interface along any field there.", "check_against_measurements": {"summary": "The valence offsets were compared with published measurements on 103 pairs, whatever face was measured, and the conduction offsets on 40, many of them derived from measured gaps. They were 0.91 and 0.93 eV off (root mean square). Half of the valence offsets were within 0.38 eV, but 19 missed by over 1 eV, and the worst by 3.9 eV. Sorted afterwards, those with a face that is said to be made neutral by a partly filled plane, or with a warning of a field, did no better than predicting no change, and those with a gap of over 6 eV were about 1.2 eV off. The work and the dipole are unchecked. About a fifth of the library was added after this comparison: most of its magnets, ordered alloys and semimetals, every crystal of over 24 atoms, and those with Pr, Nd or a noble gas.", "properties": {"valence offset": {"bar": "missed, with a mean error in a change of 0.92 eV, against a bar of 0.35 and 1.76 for predicting no change", "least_change_taken_as_resolved": "0.95 eV"}, "conduction offset": {"bar": "missed, with a mean error in a change of 0.70 eV, against a bar of 0.35 and 1.42 for predicting no change", "least_change_taken_as_resolved": "0.95 eV"}}}, "warnings": ["Nothing tests how far the two crystals would react in time, or whether this interface could be grown. Other faces, endings or oxygen contents can give very different values."], "caution": "Some of these results are doubtful; see the notes after them.", "substrate": {"formula": "Mg3NF3", "space_group": "Pm-3m", "lattice_lengths_A": [4.181, 4.181, 4.181], "face": "(100)", "cells_in_the_ending": 1, "outer_planes_before_relaxing": "Mg₂NF, MgF₂ at 2.1 Å", "on_the_relaxed_bare_face": "each element's outermost atom lies at a depth of 0.0 Å for F, 0.2 Å for Mg and 0.2 Å for N", "hse06_gap_eV": 5.48, "r2scan_rvv10_gap_without_spin_orbit_coupling_eV": 4.52, "spin_orbit_coupling_included": false, "bare_ionisation_energy_eV": 6.04, "bare_electron_affinity_eV": 0.55}, "film": {"formula": "CdGeAs2", "space_group": "I-42d", "lattice_lengths_A": [5.96, 5.96, 11.266], "face": "(100)", "cells_in_the_ending": 1, "outer_planes_before_relaxing": "CdGe, As₃ at 1.4 Å, As at 1.7 Å, Cd₂Ge₂ at 3.0 Å (the cut goes through a plane of Cd₂Ge₂, and leaves it partly filled, with CdGe)", "on_the_relaxed_bare_face": "each element's outermost atom lies at a depth of 0.0 Å for Cd, 0.1 Å for As and 0.3 Å for Ge", "note": "The lattice lengths are the unstrained crystal's, and the bare levels the strained film's.", "hse06_gap_eV": 0.45, "r2scan_rvv10_gap_without_spin_orbit_coupling_eV": 0.15, "spin_orbit_coupling_included": true, "bare_ionisation_energy_eV": 4.86, "bare_electron_affinity_eV": 4.4}, "fit": "1 cell of CdGeAs₂(100) on 4 of Mg₃NF₃(100), with [010] along [011], in 69.9 Å² and 204 atoms; the film is strained by +5.0% and −0.8% in the plane and −2.2% along its normal", "values": {"valence_offset_eV": 2.72, "conduction_offset_eV": -2.3, "work_of_separation_J_per_m2": 0.88, "shortest_distance_across_A": 1.93, "interface_dipole_eV": 1.55, "alignment": "straddling (type I), with the lower conduction edge in CdGeAs₂ and the higher valence edge in CdGeAs₂"}, "standard_errors": {}, "definitions": {"valence_offset_eV": "The film's valence edge less the substrate's.", "conduction_offset_eV": "The film's conduction edge less the substrate's.", "work_of_separation_J_per_m2": "The energy to part the interface into two relaxed slabs, with the film still strained.", "shortest_distance_across_A": "The shortest distance between an atom of the substrate and one of the film.", "interface_dipole_eV": "How far joining raises the film's levels against the substrate's, from where a common vacuum level puts them."}, "search": ["the learned potential PET-MAD, with D3's dispersion, relaxed 32 placings of 4 pairs of endings, and has a work of separation of 0.96 J/m² for this one", "Mg₃NF₃ ends, before relaxing and in one cell of its face, in Mg₂NF, MgF₂ at 2.1 Å", "CdGeAs₂ ends, before relaxing and in one cell of its face, in CdGe, As₃ at 1.4 Å, As at 1.7 Å, Cd₂Ge₂ at 3.0 Å (the cut goes through a plane of Cd₂Ge₂, and leaves it partly filled, with CdGe)"], "other_endings": ["in the same DFT with Mg₃NF₃ ending in MgF₂, Mg₂NF at 2.1 Å, which ranks 0.43 J/m² behind: valence offset +0.13 eV, conduction offset −4.90 eV, dipole −0.33 eV and work of separation 0.45 J/m², with a bare ionisation energy of 5.32 eV for Mg₃NF₃ and Cd–F nearest across (its joined cell's furthest atom, of Ge, moved 1.94 Å; less sure, for charge in r²SCAN's own bands, a rearranged joined cell and a rearranged bare slab)", "in the same DFT with CdGeAs₂ ending in As₂, Cd₂Ge₂ at 1.5 Å, As₃ at 2.9 Å (the cut goes through a plane of As₄, and leaves it partly filled, with As₂), which ranks 0.47 J/m² behind: valence offset +3.12 eV, conduction offset −1.91 eV, dipole +2.07 eV and work of separation 0.38 J/m², with a bare ionisation energy of 4.99 eV for CdGeAs₂ and As–N nearest across (its joined cell's furthest atom, of Cd, moved 1.01 Å)"], "bonding": "shortest distance across 1.93 Å (Ge–N, the film's atom first); contacts within 1.17 times their covalent radii and 0.7 Å of both atoms' shortest: Ge–N 1.4 per nm² at 1.93 Å, Cd–N 1.4 per nm² at 2.41 Å, As–Mg 4.3 per nm² at 2.71–2.88 Å, Cd–Mg 1.4 per nm² at 3.09 Å", "structure": {"cell_A": [[4.181, 4.181, 0.0], [-8.362, 8.362, 0.0], [0.0, 0.0, 56.0]], "symbols": "Mg F F Mg Mg N F Mg F F Mg Mg N F Mg F F Mg Mg N F Mg F F Mg Mg N F Mg F F Mg Mg N F Mg F F Mg Mg N F Mg F F Mg Mg N F Mg F F Mg Mg N F Mg F F Mg Mg N F Mg F F Mg Mg N F Mg F F Mg Mg N F Mg F F Mg Mg N F Mg F F Mg Mg N F Mg F F Mg Mg N F Mg F F Mg Mg N F Mg F F Mg Mg N F Mg F F Mg Mg N F Mg F F Mg Mg N F Mg F F Mg Mg N F Mg F F Mg Mg N F Cd Ge As As As As Cd Cd Ge Ge As As As As Cd Cd Ge Ge As As As As Cd Cd Ge Ge As As As As Cd Cd Ge Ge As As As As Cd Cd Ge Ge As As As As Cd Cd Ge Ge As As As As Cd Cd Ge Ge As As As As Cd Ge", "substrate_atoms": 140, "positions_from_the_learned_potential_A": [[-2.09, 6.27, 6.71], [-2.1, 4.18, 6.64], [-4.19, 6.27, 6.64], [-4.18, 6.27, 8.73], [-2.1, 4.18, 8.73], [-2.09, 6.27, 8.76], [-0.0, 8.36, 8.77], [-2.09, 6.27, 10.85], [-2.09, 4.18, 10.85], [-4.18, 6.27, 10.85], [-4.18, 6.27, 12.95], [-2.09, 4.18, 12.95], [-2.09, 6.27, 12.95], [-4.18, 4.18, 12.95], [-2.09, 6.27, 15.04], [-2.09, 4.18, 15.04], [-4.18, 6.27, 15.04], [-4.18, 6.27, 17.13], [-2.09, 4.18, 17.13], [-2.09, 6.27, 17.13], [-4.18, 4.18, 17.13], [-2.09, 6.27, 19.22], [-2.09, 4.18, 19.22], [-4.18, 6.27, 19.22], [-4.18, 6.27, 21.33], [-2.09, 4.18, 21.3], [-2.09, 6.28, 21.33], [-4.18, 4.19, 21.32], [-2.05, 6.26, 23.4], [-2.09, 4.16, 23.4], [-4.24, 6.27, 23.48], [-4.06, 6.25, 25.66], [-2.06, 4.21, 25.45], [-2.05, 6.26, 25.43], [-4.19, 4.19, 25.56], [-2.09, 10.45, 6.71], [-2.1, 8.36, 6.64], [-4.19, 10.45, 6.64], [-4.18, 10.45, 8.73], [-2.1, 8.36, 8.73], [-2.09, 10.45, 8.76], [-4.18, 8.36, 8.77], [-2.09, 10.45, 10.85], [-2.09, 8.36, 10.85], [-4.18, 10.45, 10.85], [-4.18, 10.45, 12.95], [-2.09, 8.36, 12.95], [-2.09, 10.45, 12.95], [-4.18, 8.36, 12.95], [-2.09, 10.45, 15.04], [-2.09, 8.36, 15.04], [-4.18, 10.45, 15.04], [-4.18, 10.45, 17.13], [-2.09, 8.36, 17.13], [-2.09, 10.45, 17.13], [-4.18, 8.36, 17.13], [-2.09, 10.45, 19.22], [-2.09, 8.36, 19.22], [-4.18, 10.45, 19.22], [-4.18, 10.45, 21.34], [-2.09, 8.37, 21.3], [-6.27, 6.27, 21.31], [-4.18, 8.36, 21.34], [-6.27, 6.27, 23.39], [-2.09, 8.44, 23.46], [-4.1, 10.45, 23.49], [-4.3, 10.47, 25.67], [-2.07, 8.29, 25.48], [-6.25, 6.27, 25.77], [-4.17, 8.35, 25.59], [2.09, 2.09, 6.71], [-6.28, 8.36, 6.64], [-0.0, 2.09, 6.64], [-0.0, 2.09, 8.73], [-6.28, 8.36, 8.73], [2.09, 2.09, 8.76], [4.18, 4.18, 8.77], [2.09, 2.09, 10.85], [-6.28, 8.36, 10.85], [-0.0, 2.09, 10.85], [0.0, 2.09, 12.95], [-6.27, 8.36, 12.95], [2.09, 2.09, 12.95], [0.0, 0.0, 12.95], [2.09, 2.09, 15.04], [-6.27, 8.36, 15.04], [0.0, 2.09, 15.04], [0.0, 2.09, 17.13], [-6.27, 8.36, 17.13], [2.09, 2.09, 17.13], [0.0, 0.0, 17.13], [2.09, 2.09, 19.22], [-6.27, 8.36, 19.22], [0.0, 2.09, 19.22], [-0.01, 2.09, 21.32], [-6.27, 8.36, 21.3], [-6.27, 10.45, 21.33], [-8.36, 8.36, 21.32], [2.04, 2.11, 23.4], [-6.27, 8.29, 23.46], [-0.03, 2.1, 23.38], [0.04, 2.13, 25.73], [-6.29, 8.45, 25.49], [2.06, 2.1, 25.42], [-8.34, 8.36, 25.59], [2.09, 6.27, 6.71], [2.08, 4.18, 6.64], [-0.0, 6.27, 6.64], [-0.0, 6.27, 8.73], [2.09, 4.18, 8.73], [2.09, 6.27, 8.76], [-0.0, 4.18, 8.77], [2.09, 6.27, 10.85], [2.09, 4.18, 10.85], [-0.0, 6.27, 10.85], [-0.0, 6.27, 12.95], [2.09, 4.18, 12.95], [-2.09, 2.09, 12.95], [0.0, 4.18, 12.95], [-2.09, 2.09, 15.04], [2.09, 4.18, 15.04], [-0.0, 6.27, 15.04], [-0.0, 6.27, 17.13], [2.09, 4.18, 17.13], [-2.09, 2.09, 17.13], [0.0, 4.18, 17.13], [-2.09, 2.09, 19.22], [2.09, 4.18, 19.22], [-0.0, 6.27, 19.22], [0.01, 6.27, 21.32], [2.09, 4.19, 21.3], [-2.09, 2.09, 21.3], [0.0, 4.18, 21.31], [-2.08, 2.09, 23.41], [2.09, 4.21, 23.4], [0.04, 6.28, 23.4], [-0.02, 6.27, 25.66], [2.08, 4.16, 25.47], [-2.09, 2.09, 25.57], [0.0, 4.21, 25.55], [-2.05, 6.37, 49.36], [1.82, 2.03, 48.96], [-6.28, 8.22, 49.27], [1.79, 4.34, 49.03], [-1.84, 8.85, 49.11], [-2.14, 3.9, 48.79], [-0.07, 0.08, 47.53], [-4.03, 8.43, 47.59], [-0.07, 8.42, 47.49], [-0.11, 4.33, 47.41], [-0.04, 6.39, 46.11], [-4.32, 6.26, 46.04], [0.1, 2.3, 46.03], [-4.2, 10.52, 45.92], [-2.12, 6.36, 44.58], [-2.1, 2.18, 44.59], [2.07, 2.19, 44.58], [-6.3, 6.37, 44.58], [-6.3, 8.46, 43.28], [1.94, 4.17, 43.13], [-1.99, 8.56, 43.13], [-2.12, 4.27, 42.97], [-0.03, 0.09, 41.67], [-4.19, 8.46, 41.67], [-4.2, 4.28, 41.66], [-0.03, 4.28, 41.66], [-0.03, 6.36, 40.36], [-4.33, 6.26, 40.21], [0.1, 2.29, 40.22], [-4.21, 10.54, 40.06], [-2.12, 6.36, 38.76], [-2.1, 2.18, 38.76], [2.07, 2.19, 38.75], [-6.3, 6.37, 38.75], [-6.3, 8.46, 37.45], [1.94, 4.17, 37.3], [-1.99, 8.56, 37.3], [-2.12, 4.27, 37.14], [-0.03, 0.09, 35.85], [-4.19, 8.46, 35.85], [-4.2, 4.28, 35.84], [-0.03, 4.28, 35.84], [-0.03, 6.36, 34.54], [-4.33, 6.26, 34.39], [0.1, 2.29, 34.39], [-4.21, 10.54, 34.23], [-2.12, 6.36, 32.93], [-2.1, 2.18, 32.93], [2.07, 2.19, 32.92], [-6.3, 6.37, 32.92], [-6.3, 8.45, 31.59], [1.95, 4.18, 31.49], [-2.0, 8.56, 31.49], [-2.14, 4.27, 31.4], [-0.06, 0.18, 29.95], [-4.17, 8.43, 30.0], [-4.18, 4.23, 30.06], [-0.09, 4.24, 30.07], [-0.34, 6.34, 28.74], [-4.07, 6.14, 28.49], [0.41, 2.42, 28.55], [-4.35, 10.53, 28.38], [-2.07, 2.16, 27.97], [-2.13, 10.41, 27.69]], "relaxed_positions_A": [[-2.09, 6.27, 6.71], [-2.1, 4.18, 6.64], [-4.19, 6.27, 6.64], [-4.18, 6.27, 8.73], [-2.1, 4.18, 8.73], [-2.09, 6.27, 8.76], [-0.0, 8.36, 8.77], [-2.09, 6.27, 10.85], [-2.09, 4.18, 10.85], [-4.18, 6.27, 10.85], [-4.18, 6.27, 12.95], [-2.09, 4.18, 12.95], [-2.09, 6.27, 12.95], [-4.18, 4.18, 12.95], [-2.09, 6.27, 15.04], [-2.09, 4.18, 15.04], [-4.18, 6.27, 15.04], [-4.18, 6.27, 17.13], [-2.09, 4.18, 17.13], [-2.09, 6.27, 17.13], [-4.18, 4.18, 17.13], [-2.09, 6.27, 19.22], [-2.09, 4.18, 19.22], [-4.18, 6.27, 19.22], [-4.18, 6.27, 21.34], [-2.09, 4.17, 21.31], [-2.1, 6.28, 21.33], [-4.19, 4.19, 21.32], [-2.06, 6.26, 23.4], [-2.09, 4.15, 23.4], [-4.24, 6.27, 23.48], [-4.06, 6.25, 25.68], [-2.07, 4.21, 25.47], [-2.06, 6.26, 25.43], [-4.19, 4.18, 25.58], [-2.09, 10.45, 6.71], [-2.1, 8.36, 6.64], [-4.19, 10.45, 6.64], [-4.18, 10.45, 8.73], [-2.1, 8.36, 8.73], [-2.09, 10.45, 8.76], [-4.18, 8.36, 8.77], [-2.09, 10.45, 10.85], [-2.09, 8.36, 10.85], [-4.18, 10.45, 10.85], [-4.18, 10.45, 12.95], [-2.09, 8.36, 12.95], [-2.09, 10.45, 12.95], [-4.18, 8.36, 12.95], [-2.09, 10.45, 15.04], [-2.09, 8.36, 15.04], [-4.18, 10.45, 15.04], [-4.18, 10.45, 17.13], [-2.09, 8.36, 17.13], [-2.09, 10.45, 17.13], [-4.18, 8.36, 17.13], [-2.09, 10.45, 19.22], [-2.09, 8.36, 19.22], [-4.18, 10.45, 19.22], [-4.18, 10.45, 21.34], [-2.09, 8.37, 21.31], [-6.27, 6.27, 21.32], [-4.18, 8.36, 21.34], [-6.27, 6.27, 23.41], [-2.09, 8.44, 23.47], [-4.11, 10.45, 23.48], [-4.3, 10.47, 25.69], [-2.08, 8.28, 25.5], [-6.25, 6.28, 25.77], [-4.17, 8.35, 25.6], [2.09, 2.09, 6.71], [-6.28, 8.36, 6.64], [-0.0, 2.09, 6.64], [-0.0, 2.09, 8.73], [-6.28, 8.36, 8.73], [2.09, 2.09, 8.76], [4.18, 4.18, 8.77], [2.09, 2.09, 10.85], [-6.28, 8.36, 10.85], [-0.0, 2.09, 10.85], [0.0, 2.09, 12.95], [-6.27, 8.36, 12.95], [2.09, 2.09, 12.95], [0.0, 0.0, 12.95], [2.09, 2.09, 15.04], [-6.27, 8.36, 15.04], [0.0, 2.09, 15.04], [0.0, 2.09, 17.13], [-6.27, 8.36, 17.13], [2.09, 2.09, 17.13], [0.0, 0.0, 17.13], [2.09, 2.09, 19.22], [-6.27, 8.36, 19.22], [0.0, 2.09, 19.22], [-0.01, 2.09, 21.32], [-6.27, 8.36, 21.31], [-6.27, 10.45, 21.32], [-8.36, 8.36, 21.32], [2.04, 2.11, 23.4], [-6.27, 8.28, 23.46], [-0.04, 2.1, 23.37], [0.03, 2.12, 25.73], [-6.29, 8.45, 25.49], [2.05, 2.1, 25.41], [-8.35, 8.36, 25.59], [2.09, 6.27, 6.71], [2.08, 4.18, 6.64], [-0.0, 6.27, 6.64], [-0.0, 6.27, 8.73], [2.09, 4.18, 8.73], [2.09, 6.27, 8.76], [-0.0, 4.18, 8.77], [2.09, 6.27, 10.85], [2.09, 4.18, 10.85], [-0.0, 6.27, 10.85], [0.0, 6.27, 12.95], [2.09, 4.18, 12.95], [-2.09, 2.09, 12.95], [0.0, 4.18, 12.95], [-2.09, 2.09, 15.04], [2.09, 4.18, 15.04], [0.0, 6.27, 15.04], [0.0, 6.27, 17.13], [2.09, 4.18, 17.13], [-2.09, 2.09, 17.13], [0.0, 4.18, 17.13], [-2.09, 2.09, 19.22], [2.09, 4.18, 19.22], [0.0, 6.27, 19.22], [0.01, 6.27, 21.33], [2.09, 4.19, 21.31], [-2.09, 2.09, 21.3], [-0.0, 4.18, 21.3], [-2.08, 2.08, 23.42], [2.09, 4.21, 23.4], [0.03, 6.28, 23.4], [-0.02, 6.27, 25.65], [2.08, 4.15, 25.49], [-2.09, 2.09, 25.57], [-0.0, 4.2, 25.56], [-2.05, 6.37, 49.41], [1.83, 2.04, 49.01], [-6.27, 8.23, 49.32], [1.8, 4.35, 49.07], [-1.84, 8.86, 49.16], [-2.13, 3.91, 48.83], [-0.06, 0.08, 47.57], [-4.02, 8.44, 47.64], [-0.06, 8.43, 47.54], [-0.1, 4.34, 47.46], [-0.03, 6.39, 46.15], [-4.31, 6.27, 46.09], [0.11, 2.3, 46.07], [-4.2, 10.53, 45.96], [-2.12, 6.37, 44.63], [-2.1, 2.19, 44.63], [2.08, 2.19, 44.62], [-6.29, 6.38, 44.62], [-6.29, 8.46, 43.32], [1.95, 4.17, 43.17], [-1.98, 8.57, 43.17], [-2.11, 4.28, 43.01], [-0.03, 0.1, 41.72], [-4.19, 8.46, 41.72], [-4.19, 4.28, 41.71], [-0.02, 4.28, 41.71], [-0.02, 6.37, 40.41], [-4.32, 6.27, 40.26], [0.11, 2.3, 40.26], [-4.2, 10.55, 40.1], [-2.12, 6.37, 38.8], [-2.1, 2.19, 38.81], [2.08, 2.19, 38.8], [-6.29, 6.38, 38.8], [-6.29, 8.46, 37.5], [1.95, 4.17, 37.35], [-1.98, 8.57, 37.35], [-2.11, 4.28, 37.19], [-0.03, 0.1, 35.89], [-4.19, 8.46, 35.89], [-4.19, 4.28, 35.88], [-0.02, 4.28, 35.88], [-0.02, 6.37, 34.58], [-4.32, 6.27, 34.43], [0.11, 2.3, 34.43], [-4.2, 10.55, 34.27], [-2.12, 6.37, 32.98], [-2.1, 2.19, 32.98], [2.08, 2.19, 32.97], [-6.29, 6.38, 32.97], [-6.3, 8.46, 31.64], [1.94, 4.18, 31.52], [-1.98, 8.58, 31.53], [-2.13, 4.27, 31.43], [-0.05, 0.2, 30.02], [-4.16, 8.44, 30.05], [-4.18, 4.23, 30.11], [-0.08, 4.25, 30.1], [-0.36, 6.35, 28.77], [-4.07, 6.14, 28.51], [0.41, 2.43, 28.57], [-4.33, 10.55, 28.39], [-2.08, 2.17, 27.98], [-2.14, 10.42, 27.7]], "largest_force_eV_per_A": 0.012}, "notes_on_the_results": {"known_limit": "Our DFT code often warns that a k-mesh, which is shifted off Γ, lacks the crystal's symmetry. For 107 bulk crystals with that warning, the HSE06 gaps were within 0.1 eV of VASP's. Its effect on the slabs is untested. ", "warnings": ["CdGeAs₂'s bare levels, and so the dipole, are those of its partly filled plane, and may be far from a real surface's. So may the line-up, where the crystals hardly bond.", "Alone, the slab of CdGeAs₂ has rearranged, moving an atom of Ge by 1.4 Å. Its bare levels are that slab's, and the work is measured against it."]}, "run_times": ["structure search with the learned potential PET-MAD and D3 (204 atoms): 556 s on 16 vCPUs (AMD EPYC).", "r²SCAN+rVV10 potentials and edges of a bulk crystal in our DFT code, 2 runs (7 to 8 atoms): 8 to 17 s each on 16 vCPUs (AMD EPYC, Intel Xeon).", "HSE06 band edges of a bulk crystal in our DFT code, 2 runs (7 to 8 atoms): 4 to 21 s each on 16 vCPUs (AMD EPYC, Intel Xeon).", "r²SCAN+rVV10 relaxation of a slab in our DFT code, 7 runs (64 to 204 atoms): 109 to 2,737 s each on 16 vCPUs (AMD EPYC, Intel Xeon).", "r²SCAN+rVV10 single point of a slab in our DFT code, 7 runs (64 to 204 atoms): 44 to 902 s each on 16 vCPUs (AMD EPYC, Intel Xeon).", "r²SCAN+rVV10 relaxation of a slab in our DFT code (204 atoms): 4,297 s on 16 vCPUs (Intel Xeon)."]}